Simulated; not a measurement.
{"series": "Ordered monolayers: R = octadecyl; bare Au(111); 3.43 molecules per nm²", "what_changes": "the head", "about": "These values are gathered from the members' own records, and the series may have further members that aren't given here. A pair of members is compared in the methods that have both. The methods disagree on it if two put it in opposite orders, each by more than any stated margin, and it's otherwise too close to tell if one is within that margin. Signs are counted likewise. A percentage is null where the mean size is within the margin. Agreement between methods doesn't show that they're right.", "quantities": [{"quantity": "the energy of the equation, per molecule, in eV", "methods_and_checks": ["Plane-wave PAW DFT in VASP 6.6.1, at 0 K with no vibrations. rev-vdW-DF2 relaxed the structures, and r²SCAN+rVV10, optB88-vdW and BEEF-vdW are single points on those. These calculations missed our marks against measured monolayers, as their changes of work function are off by 69 to 87%, mostly too negative, and their energies are unchecked. A second, harder search of 55 random layers found a packing over 0.1 eV lower for 3 of them, by up to 0.3 eV (16%). It moved their changes of work function, which depend strongly on the packing, by about 0.14 eV (12%) on average, and by up to 1.6 eV."], "members": [{"member": "R–PO(OH)₂ → RPO₃* + H₂", "rev-vdW-DF2": -0.17, "r²SCAN+rVV10": -0.2, "optB88-vdW": -0.81, "BEEF-vdW": 0.38}, {"member": "R–PO(OH)₂ → RPO₃H* + ½ H₂", "rev-vdW-DF2": -1.85, "r²SCAN+rVV10": -1.96, "optB88-vdW": -2.57, "BEEF-vdW": -1.24}, {"member": "R–SO₃H → RSO₃* + ½ H₂", "rev-vdW-DF2": -1.5, "r²SCAN+rVV10": -1.6, "optB88-vdW": -2.22, "BEEF-vdW": -1.01}], "agreement": {"margin": 0.1, "all methods": {"on_each_member's_sign": {"agree": 2, "disagree": 1}, "on_each_pair's_order": {"agree": 3, "disagree": 0}}, "r²SCAN+rVV10 against rev-vdW-DF2": {"on_each_member's_sign": {"agree": 3, "disagree": 0}, "on_each_pair's_order": {"agree": 3, "disagree": 0}, "mean_difference": -0.08, "mean_absolute_difference_as_percent_of_the_mean_size": 6.8, "mean_absolute_difference_in_changes_between_members_as_percent_of_their_mean_size": 4.8}, "optB88-vdW against rev-vdW-DF2": {"on_each_member's_sign": {"agree": 3, "disagree": 0}, "on_each_pair's_order": {"agree": 3, "disagree": 0}, "mean_difference": -0.693, "mean_absolute_difference_as_percent_of_the_mean_size": 59.1, "mean_absolute_difference_in_changes_between_members_as_percent_of_their_mean_size": 4.8}, "BEEF-vdW against rev-vdW-DF2": {"on_each_member's_sign": {"agree": 2, "disagree": 1}, "on_each_pair's_order": {"agree": 3, "disagree": 0}, "mean_difference": 0.55, "mean_absolute_difference_as_percent_of_the_mean_size": 46.9, "mean_absolute_difference_in_changes_between_members_as_percent_of_their_mean_size": 7.1}}}, {"quantity": "the change of work function, in eV", "methods_and_checks": ["Plane-wave PAW DFT in VASP 6.6.1, at 0 K with no vibrations. rev-vdW-DF2 relaxed the structures, and r²SCAN+rVV10, optB88-vdW and BEEF-vdW are single points on those. These calculations missed our marks against measured monolayers, as their changes of work function are off by 69 to 87%, mostly too negative, and their energies are unchecked. A second, harder search of 55 random layers found a packing over 0.1 eV lower for 3 of them, by up to 0.3 eV (16%). It moved their changes of work function, which depend strongly on the packing, by about 0.14 eV (12%) on average, and by up to 1.6 eV."], "members": [{"member": "R–PO(OH)₂ → RPO₃* + H₂", "rev-vdW-DF2": -0.09, "r²SCAN+rVV10": 0.15, "optB88-vdW": -0.02, "BEEF-vdW": 0.23}, {"member": "R–PO(OH)₂ → RPO₃H* + ½ H₂", "rev-vdW-DF2": -0.82, "r²SCAN+rVV10": -0.69, "optB88-vdW": -0.76, "BEEF-vdW": -0.6}, {"member": "R–SO₃H → RSO₃* + ½ H₂", "rev-vdW-DF2": 0.7, "r²SCAN+rVV10": 0.87, "optB88-vdW": 0.77, "BEEF-vdW": 0.94}], "agreement": {"margin": 0.3, "all methods": {"on_each_member's_sign": {"agree": 2, "disagree": 0, "too_close_to_tell": 1}, "on_each_pair's_order": {"agree": 3, "disagree": 0}}, "r²SCAN+rVV10 against rev-vdW-DF2": {"on_each_member's_sign": {"agree": 2, "disagree": 0, "too_close_to_tell": 1}, "on_each_pair's_order": {"agree": 3, "disagree": 0}, "mean_difference": 0.18, "mean_absolute_difference_as_percent_of_the_mean_size": 33.5, "mean_absolute_difference_in_changes_between_members_as_percent_of_their_mean_size": 7.2}, "optB88-vdW against rev-vdW-DF2": {"on_each_member's_sign": {"agree": 2, "disagree": 0, "too_close_to_tell": 1}, "on_each_pair's_order": {"agree": 3, "disagree": 0}, "mean_difference": 0.0667, "mean_absolute_difference_as_percent_of_the_mean_size": 12.4, "mean_absolute_difference_in_changes_between_members_as_percent_of_their_mean_size": 0.7}, "BEEF-vdW against rev-vdW-DF2": {"on_each_member's_sign": {"agree": 2, "disagree": 0, "too_close_to_tell": 1}, "on_each_pair's_order": {"agree": 3, "disagree": 0}, "mean_difference": 0.26, "mean_absolute_difference_as_percent_of_the_mean_size": 48.4, "mean_absolute_difference_in_changes_between_members_as_percent_of_their_mean_size": 6.6}}}]}